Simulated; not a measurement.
{"film": "amorphous In–Ga–Zn oxide (In:Ga:Zn = 2:1:3)", "defect": "one added O", "series": "Added O atoms in amorphous In–Ga–Zn oxide (In:Ga:Zn = 2:1:3), from site to site", "method": "Plane-wave PAW DFT in our DFT code, at the one k-point (¼, ¼, ¼) and at the film's own fixed lattice. r²SCAN found the structures, with the middle of a smooth cutoff at 330 eV in the searches and then at 540 eV. HSE06, DD-PBE0 and HISS are single points at those structures, at 510 eV. DD-PBE0 has 1/ε∞ = 0.26 of exact exchange, by the film's calculated ε∞, and HISS is a double range-separated hybrid. An even number of electrons was relaxed without spin, and then tested for a lower magnetic state in r²SCAN, but in the hybrids only at a peroxide's saddles with a narrow gap. \"HSE06, relaxed\" is no single point, but has each structure converged again in HSE06. At each charge DFT relaxed starting structures about the site. Where a first round of those gave a form of the wanted sort, with an even number of electrons, a learned potential proposed more. The lowest form of that sort was taken, which needn't be the lowest in the cell. Where hops were searched, it then settled, step by step, into any lower minimum that it reaches with its charge kept, either over less than 0.2 eV or, if that minimum is no hop away, by a way no higher than its lowest hop. The film wasn't annealed about it. At −2 the added O is an oxide ion like the rest, and is taken to be the one that is left over when all O are matched to the perfect film's sites by the least movement. At 0 two O are bonded, as a peroxide. The first starts lay within about 3.5 Å of the chosen O, and were followed wherever they relaxed to. The charge −1, which has one hole within 4.2 Å of the added O, was searched from their forms. A single hole counts as trapped if two atoms have at least 0.45 of its spin in r²SCAN, by Hirshfeld's moments. r²SCAN tends to spread a hole, and to distort the film too little about it. It may find none where a hybrid would, and the hybrids' single points may bind one too weakly. That, or a missed form, would make the correlation energy U too low. So a hole was also relaxed in HSE06 directly, with the metals pushed back from one O near the defect, and the spin set there. It began from r²SCAN's lowest minimum, or from the form with no hole, and r²SCAN's starts may include its result. In \"HSE06, relaxed\", levels and comparisons between sites take the lower of the two forms, unless that hole went over 4.2 Å away. Where it's over 0.1 eV the lower, those comparisons leave out the other methods' values that involve this charge, as a film's means always do. They leave out those values in every method where HSE06's hole didn't stay at the defect, and r²SCAN's lies over 0.2 eV above one that spread or went elsewhere. A hop moves the defect by over 1.5 Å, or changes which anions are bonded to each other. It keeps its charge all the way, and in r²SCAN has a barrier back of at least 0.15 eV. Ways on which the charge leaves for a band weren't aimed at, and don't count. An oxide ion often moves by pushing on the next, so any O within 3 Å of it may make that move. But where the spare's own place moves no more than 1.5 Å, it's called a rearrangement, and isn't ranked among the ion's hops. A peroxide's paths were searched without spin, so a lower one on which its two holes part would be missed. A hop's barrier is r²SCAN's highest saddle over the start, with no zero-point energy or correction for images. Where it has several, those within 0.1 eV of that one were tested too, and some lower ones, as where its prefactor is large. So was every saddle at which a peroxide's bond is over 1.6 Å long, or shared with a third O, as the hybrids raise those. Its rate adds the waiting time over any of them that lengthens the wait by a quarter or more in some method. An untested one may still be the slowest. A rate is along that one way, and counts no time in any minimum but the start. A hop's end may fall further. A single hop may be undone, so these aren't the activation energies of diffusion. Climbing-image nudged elastic bands (NEBs) ran towards the likeliest neighbouring minima. A saddle was sought at each hump, and any that converged was relaxed down both sides, until saddles, or NEBs with no hump, joined the two ends, or a few rounds had run. The lowest hops found are given, with each sort of end in turn. Rates are from harmonic transition-state theory with quantum modes and no thermal expansion, times Skodje and Truhlar's tunnelling factor for a parabolic barrier. A prefactor is one saddle's rate divided by exp(−barrier/kT), so it includes the zero-point energy, which the barrier leaves out. Every method's rate has r²SCAN's prefactor, in which any other mode within 15 cm⁻¹ of zero counts as 15. The modes are the whole cell's, at the lower cutoff. Structures and charges are r²SCAN's. A way that was still unjoined after a few rounds of NEBs was dropped, unless those put it under every joined hop, in which case more were run. In, Ga and Zn count as bonded to O, F or N within 2.65, 2.35 and 2.5 Å, and to Cl within 0.35 more. Two anions are bonded within 2.1 Å, or 2.3 with Cl. A metal's count of O leaves out an added O₂. Its bond to O is broken or made if it passes that length by 0.15 Å on both sides.", "film's_making": "The film is modelled by 7 cubic, periodic and stoichiometric cells of 162 atoms, with no surface and no hydrogen of their own. A learned potential cooled each from a melt, at 10 K/ps from 1,900 to 700 K, at no pressure. 3 more of this film's cells were dropped for beginning to crystallise. r²SCAN relaxed the cells to zero pressure, though a cube keeps a shear stress of about 1 GPa, and aged them: it put a vacancy (neutral, and +2) or a proton at each O, or a hydride beside each metal atom, relaxed, undid that and relaxed again, and kept any form that was over 0.04 eV lower with no O–O or metal–metal bond. A wider search can still find lower ones. A sputtered or ALD film isn't made so, and its structure may differ.", "known_errors": "At 14 sites of seven such defects in two compositions, r²SCAN's search was repeated with about twice the starts and paths. Two, of F and Cl in an O's place, found lower starts and hadn't ended. Of the others' 14 lowest barriers, eight stayed within 0.05 eV, and six fell, by 3 to 23%, so a lower hop is often missed. Converged again in cells four times as large, in r²SCAN at the lower cutoff, 13 barriers moved by 0.06 eV (root mean square; 4% of their mean), and one of them by about 20%. Another, which moves 26 atoms, didn't converge there. At the same structures, 94 r²SCAN barriers, none of them O₂'s, differed in VASP by 0.05 eV (root mean square; 4% of their mean), and the oxide ion's by 9%. Against the RPA at the same structures, 131 barriers of F, Cl, N₂ and the oxide ion differed by 8% in r²SCAN, 4% in HSE06, 5% in DD-PBE0 and 14% in HISS (root mean squares, over their mean of 1.3 eV). But 31 of a peroxide were on average 5% under the RPA's in r²SCAN, and 28% over it in HSE06, 33% in DD-PBE0 and 55% in HISS. These defects' prefactors weren't tested, and nor was the harmonic approximation.", "lab_check": "We know of no measured barrier or rate that is surely this defect's, so these values are unchecked.", "cell": {"atoms": "In24 Ga12 Zn36 O90", "side_Å": 12.63, "film's_density_g/cm³": 6.06}, "site": "cell 4, site 117, an O that was chosen at random, apart from its cell's others", "charges": [{"charge": "−2", "start": {"it_is": "an oxide ion", "its_anions": [{"atom": "O", "its_metals_(and_how_many_O_each_has)": "Ga at 1.83 Å (4 O), In at 2.09 Å (6 O), In at 2.22 Å (6 O)", "Bader_charge_e": -1.3}]}, "other_charges'_lowest_forms,_with_electrons_at_the_conduction_edge": {"0": {"away_Å": 5.3, "over_this_start,_with_that_move_but_no_barrier_eV": {"r²SCAN": 1.28, "HSE06": 1.54, "DD-PBE0": 2.22, "HISS": 2.3, "HSE06, relaxed": 1.62}}, "−1": {"away_Å": 5.0, "over_this_start,_with_that_move_but_no_barrier_eV": {"r²SCAN": 0.97, "HSE06": 1.24, "DD-PBE0": 1.58, "HISS": 1.62, "HSE06, relaxed": 1.26}}}, "search": "22 relaxations at neighbouring places, 24 NEBs and 21 saddles, some of which may be the same", "hops": [{"hop": "the spare oxide ion moves on", "the_spare's_place_moves,_whichever_O_takes_it,_by_Å": 3.98, "saddles_on_the_way": 4, "film's_change": {"furthest_move": "Zn by 1.58 Å", "move_over_0.5_Å": "4 Zn and 8 O", "bonds_broken": "3 In–O, 1 Ga–O and 6 Zn–O", "bonds_made": "2 Ga–O and 6 Zn–O"}, "saddle": {"its_unstable_mode_moves_most": "O", "moving_O's_metals": "Zn at 1.83 Å (4 O), Zn at 1.85 Å (5 O), In at 2.09 Å (6 O)", "atoms_within_3.5_Å_of_the_moving_O_xyz": "O 0.00 0.00 0.00; Zn -0.19 -1.65 0.75; Zn -0.53 0.25 -1.75; In 0.07 1.94 0.77; O 0.80 2.06 -1.25; O 1.05 0.64 2.34; O -2.34 -0.89 -1.04; In -2.76 -0.03 0.77; O -1.50 -1.26 2.16; O -1.76 1.43 1.93; Zn 2.48 1.26 -1.28; O -0.11 -1.23 -2.94; O 1.18 -2.55 1.86; O -0.84 -3.29 -0.11", "imaginary_wavenumber_cm⁻¹": 113}, "end": {"it_is": "an oxide ion", "its_anions": [{"atom": "O", "its_metals_(and_how_many_O_each_has)": "Zn at 1.87 Å (4 O), Zn at 1.94 Å (5 O), Zn at 1.98 Å (4 O), In at 2.33 Å (6 O)", "Bader_charge_e": -1.27}]}, "end_over_the_start_eV": {"r²SCAN": 0.51, "HSE06": 0.54, "DD-PBE0": 0.54, "HISS": 0.6, "HSE06, relaxed": 0.53}, "barrier_eV": {"r²SCAN": 0.97, "HSE06": 0.94, "DD-PBE0": 0.93, "HISS": 0.86, "HSE06, relaxed": 0.94}, "barrier's_range_across_methods": {"eV": 0.11, "percent_of_their_mean": 12}, "repeats": [{"method": "Exact exchange with RPA correlation in our DFT code, on r²SCAN's orbitals, with a screening cutoff of 200 eV and at the same k-point and structures. The program warns of so coarse a mesh, but in one InGaZnO₄ cell a 2×2×2 one moved a level and two barriers of vacancies or H by under 0.01 eV (about 1% of a barrier).", "barrier_eV": 1.03}], "zero-point_change_eV": 0.04, "rates": {"100 °C": {"prefactor_THz": 0.68, "log10_of_the_rate_per_second": {"r²SCAN": -1.2, "HSE06": -0.8, "DD-PBE0": -0.8, "HISS": 0.2, "HSE06, relaxed": -0.9}, "range_in_decades": 1.5}, "250 °C": {"prefactor_THz": 0.84, "log10_of_the_rate_per_second": {"r²SCAN": 2.6, "HSE06": 2.9, "DD-PBE0": 2.9, "HISS": 3.6, "HSE06, relaxed": 2.9}, "range_in_decades": 1.0}, "400 °C": {"prefactor_THz": 0.93, "log10_of_the_rate_per_second": {"r²SCAN": 4.7, "HSE06": 4.9, "DD-PBE0": 5.0, "HISS": 5.5, "HSE06, relaxed": 4.9}, "range_in_decades": 0.8}}}, {"hop": "the spare oxide ion moves on", "the_spare's_place_moves,_whichever_O_takes_it,_by_Å": 3.86, "saddles_on_the_way": 1, "film's_change": {"furthest_move": "O by 1.69 Å", "move_over_0.5_Å": "7 O, 2 Zn and 1 Ga", "bonds_broken": "3 In–O, 2 Ga–O and 3 Zn–O", "bonds_made": "2 Ga–O and 3 Zn–O"}, "saddle": {"its_unstable_mode_moves_most": "O", "moving_O's_metals": "Zn at 1.84 Å (3 O), Zn at 1.87 Å (4 O), In at 2.12 Å (6 O)", "atoms_within_3.5_Å_of_the_moving_O_xyz": "O 0.00 0.00 0.00; Zn 1.81 0.32 0.07; Zn -0.98 -1.51 -0.49; In -0.60 0.48 1.97; O 1.18 -0.77 2.36; O 0.01 2.59 1.10; O -2.24 -0.41 -1.70; O 1.73 1.93 -1.35; Zn -1.26 1.03 -2.47; Ga 1.05 -2.44 1.58; O -0.33 -2.08 -2.26; Ga 0.40 3.02 -0.66; O -2.50 1.28 1.38; O -0.37 -3.13 0.46; O -1.22 2.73 -1.47; O 2.90 1.44 1.17", "imaginary_wavenumber_cm⁻¹": 75}, "end": {"it_is": "an oxide ion", "its_anions": [{"atom": "O", "its_metals_(and_how_many_O_each_has)": "Zn at 1.90 Å (4 O), Zn at 1.97 Å (4 O), Zn at 2.17 Å (5 O), In at 2.27 Å (6 O)", "Bader_charge_e": -1.28}]}, "end_over_the_start_eV": {"r²SCAN": 0.65, "HSE06": 0.63, "DD-PBE0": 0.63, "HISS": 0.74, "HSE06, relaxed": 0.61}, "barrier_eV": {"r²SCAN": 1.01, "HSE06": 0.97, "DD-PBE0": 0.97, "HISS": 1.0, "HSE06, relaxed": 0.95}, "barrier's_range_across_methods": {"eV": 0.05, "percent_of_their_mean": 5}, "zero-point_change_eV": 0.01, "rates": {"100 °C": {"prefactor_THz": 44.0, "log10_of_the_rate_per_second": {"r²SCAN": 0.1, "HSE06": 0.6, "DD-PBE0": 0.5, "HISS": 0.1, "HSE06, relaxed": 0.8}, "range_in_decades": 0.7}, "250 °C": {"prefactor_THz": 51.0, "log10_of_the_rate_per_second": {"r²SCAN": 4.0, "HSE06": 4.4, "DD-PBE0": 4.3, "HISS": 4.1, "HSE06, relaxed": 4.5}, "range_in_decades": 0.5}, "400 °C": {"prefactor_THz": 54.0, "log10_of_the_rate_per_second": {"r²SCAN": 6.2, "HSE06": 6.5, "DD-PBE0": 6.5, "HISS": 6.2, "HSE06, relaxed": 6.6}, "range_in_decades": 0.4}}}], "barriers_of_the_other_hops_that_were_found,_in_r²SCAN_at_the_lower_cutoff_eV": [1.04, 1.1, 1.29, 1.64, 1.79, 2.0], "notes": ["r²SCAN's search also met a minimum 0.39 eV under the start, with the defect 7.8 Å away and 19 of the atoms moved by over 0.5 Å. That may be a gain of the film's own."]}, {"charge": "0", "start": {"it_is": "a peroxide ion", "bonds": ["O–O at 1.472 Å"], "its_anions": [{"atom": "O", "its_metals_(and_how_many_O_each_has)": "In at 2.16 Å (6 O), In at 2.25 Å (6 O), In at 2.29 Å (6 O)", "Bader_charge_e": -0.76}, {"atom": "O", "its_metals_(and_how_many_O_each_has)": "Zn at 2.07 Å (4 O), Zn at 2.10 Å (5 O)", "Bader_charge_e": -0.66}]}, "other_charges'_lowest_forms,_with_electrons_at_the_conduction_edge": {"−1": {"away_Å": 1.9, "over_this_start,_with_that_move_but_no_barrier_eV": {"r²SCAN": -0.3, "HSE06": -0.3, "DD-PBE0": -0.64, "HISS": -0.67, "HSE06, relaxed": -0.36}}, "−2": {"away_Å": 5.3, "over_this_start,_with_that_move_but_no_barrier_eV": {"r²SCAN": -1.28, "HSE06": -1.54, "DD-PBE0": -2.22, "HISS": -2.3, "HSE06, relaxed": -1.62}}}, "search": "36 relaxations at neighbouring places, 17 NEBs and 26 saddles, some of which may be the same", "hops": [{"hop": "the O–O bond passes to another pair of O", "saddles_on_the_way": 1, "film's_change": {"furthest_move": "O by 1.37 Å", "move_over_0.5_Å": "1 O and 1 In", "bonds_broken": "1 In–O and 2 Zn–O", "bonds_made": "1 In–O and 2 Zn–O"}, "saddle": {"its_unstable_mode_moves_most": "O", "bonds": ["O–O at 1.870 Å", "O–O at 1.969 Å"], "its_anions": [{"atom": "O", "its_metals_(and_how_many_O_each_has)": "Zn at 1.91 Å (5 O), Zn at 1.96 Å (4 O), In at 2.17 Å (5 O)", "Bader_charge_e": -1.0}, {"atom": "O", "its_metals_(and_how_many_O_each_has)": "In at 2.11 Å (6 O), In at 2.19 Å (6 O), In at 2.21 Å (6 O)", "Bader_charge_e": -1.07}, {"atom": "O", "its_metals_(and_how_many_O_each_has)": "Zn at 1.95 Å (4 O), Zn at 2.01 Å (4 O), Zn at 2.28 Å (5 O)", "Bader_charge_e": -0.68}], "moving_O's_metals": "Zn at 1.95 Å (4 O), Zn at 2.01 Å (4 O), Zn at 2.28 Å (5 O)", "atoms_within_3.5_Å_of_the_moving_O_xyz": "O 0.00 0.00 0.00; O -0.04 -1.86 0.15; Zn -1.65 -0.32 -0.99; O -0.35 1.89 0.43; Zn 1.03 0.12 1.72; Zn 1.66 -1.44 -0.61; O -0.62 -0.15 2.80; O -2.83 -0.12 0.58; In -1.90 1.35 1.88; O 2.23 1.62 1.46; In -0.80 -2.15 2.17; O -2.41 1.28 -1.81; O 3.31 -0.39 -0.27; O 1.75 -1.51 -2.50; Zn -1.32 -3.16 -0.57", "imaginary_wavenumber_cm⁻¹": 325}, "end": {"it_is": "a peroxide ion", "bonds": ["O–O at 1.507 Å"], "its_anions": [{"atom": "O", "its_metals_(and_how_many_O_each_has)": "Zn at 1.99 Å (4 O), Zn at 2.18 Å (5 O), In at 2.23 Å (5 O)", "Bader_charge_e": -0.72}, {"atom": "O", "its_metals_(and_how_many_O_each_has)": "Zn at 1.95 Å (4 O), Zn at 2.05 Å (5 O), Zn at 2.05 Å (5 O)", "Bader_charge_e": -0.7}]}, "end_over_the_start_eV": {"r²SCAN": 0.57, "HSE06": 0.53, "DD-PBE0": 0.53, "HISS": 0.58, "HSE06, relaxed": 0.51}, "barrier_eV": {"r²SCAN": 1.06, "HSE06": 1.41, "DD-PBE0": 1.44, "HISS": 1.69, "HSE06, relaxed": 1.39}, "barrier's_range_across_methods": {"eV": 0.63, "percent_of_their_mean": 45}, "repeats": [{"method": "Exact exchange with RPA correlation in our DFT code, on r²SCAN's orbitals, with a screening cutoff of 200 eV and at the same k-point and structures. The program warns of so coarse a mesh, but in one InGaZnO₄ cell a 2×2×2 one moved a level and two barriers of vacancies or H by under 0.01 eV (about 1% of a barrier).", "barrier_eV": 1.1}], "zero-point_change_eV": -0.03, "rates": {"100 °C": {"prefactor_THz": 57.0, "log10_of_the_rate_per_second": {"r²SCAN": -0.6, "HSE06": -5.3, "DD-PBE0": -5.7, "HISS": -9.0, "HSE06, relaxed": -5.1}, "range_in_decades": 8.4}, "250 °C": {"prefactor_THz": 51.0, "log10_of_the_rate_per_second": {"r²SCAN": 3.5, "HSE06": 0.1, "DD-PBE0": -0.2, "HISS": -2.6, "HSE06, relaxed": 0.3}, "range_in_decades": 6.0}, "400 °C": {"prefactor_THz": 48.0, "log10_of_the_rate_per_second": {"r²SCAN": 5.7, "HSE06": 3.1, "DD-PBE0": 2.9, "HISS": 1.0, "HSE06, relaxed": 3.2}, "range_in_decades": 4.7}}}], "barriers_of_the_other_hops_that_were_found,_in_r²SCAN_at_the_lower_cutoff_eV": [1.14, 1.46, 1.54, 1.69, 1.93], "notes": ["In r²SCAN, HSE06, DD-PBE0, HISS and relaxed HSE06, another charge's lowest form lies under the top of every hop that was found, so it may sooner change its charge in a film that has free electrons. Doing so in place may take more."]}], "note_on_the_runs": "A run of rough relaxations has up to four, with the time of all and the steps of the longest.", "run_times": ["rough r²SCAN relaxations of a search, in our DFT code, 15 runs (163 atoms): 293 to 2,086 s each on 4 vCPUs (AMD EPYC, AMD EPYC 9755, Intel Xeon).", "rough r²SCAN bands, with their saddles and descents, in our DFT code, 41 runs (163 atoms): 198 to 4,288 s each on 4 vCPUs (AMD EPYC, AMD EPYC 9755, Intel Xeon).", "r²SCAN saddle search and single point, in our DFT code, 3 runs (163 atoms): 244 to 402 s each on 8 vCPUs (AMD EPYC 9755, Intel Xeon 6975P-C).", "single points in HSE06, DD-PBE0, HISS, with the search for lower states, in our DFT code, 6 runs (163 atoms): 37 to 52 s each on one H100.", "HSE06 saddle search and single point, in our DFT code, 3 runs (163 atoms): 27 to 33 s each on one H100.", "r²SCAN relaxation and single point, in our DFT code, 3 runs (163 atoms): 232 to 316 s each on 8 vCPUs (AMD EPYC 9755).", "HSE06 relaxation and single point, in our DFT code, 3 runs (163 atoms): 23 to 29 s each on one H100.", "the whole cell's rough r²SCAN force constants, by finite differences, in our DFT code, 5 runs (163 atoms): 166 to 197 s each on one H100.", "single point with r²SCAN, then the RPA, in our DFT code, 4 runs (163 atoms): 85 to 91 s each on one H100."]}